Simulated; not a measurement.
{"title": "Ordered monolayers of R–SH (R = phenyl) on bare Cu₂O(111)", "method": "Plane-wave PAW DFT in VASP 6.6.1, at 0 K with no vibrations. rev-vdW-DF2 relaxed the structures, and r²SCAN+rVV10, optB88-vdW and BEEF-vdW are single points on those. The three vdW-DFs use VASP's recommended PAW datasets at 500 eV, and r²SCAN+rVV10 harder ones at 600 eV. The single points have real-space projectors, a dipole correction and on a metal a finer mesh of k-points than the relaxations. Smearing is Gaussian, of 0.15 eV on a metal and otherwise 0.03, and energies are extrapolated to none. At each density, rigid molecules with extended chains were packed from random starts, the learned potential PET-MAD-S with D3 relaxed and varied the best of those, and DFT relaxed the lowest few. The free molecule is the lowest of up to four conformers, with its chain extended. A second search on the potential began from the lowest arrangements of the heads and their protons that it had found with ethyl tails.", "known_errors": "This kind of calculation missed our marks against measured monolayers, each of which was compared at its measured density, or else at the one with the lowest energy per molecule. For 33 layers the change of work function was off by 0.5 to 0.6 eV (69 to 87%, by the functional), mostly too negative, which is about as poor as guessing one value. Only 8 of those were measured from a clean face, and there rev-vdW-DF2 was off by 0.4 eV (56%). The tilts of 22 were off by 23° (109%), mostly too large. The thicknesses of 13 were off by 18%, and the densities of 18 by 19%, both mostly too small. The energies are unchecked. A second, harder search of 55 random layers found a packing over 0.1 eV lower for 3 of them, by up to 0.3 eV (16%). It moved their changes of work function, which depend strongly on the packing, by about 0.14 eV (12%) on average, and by up to 1.6 eV. Finer k-points moved 16 layers' energies by at most 0.02 eV (0.3% on average). The layer is a perfect crystal with at most three molecules in its cell, on a flat face. So small a cell can space the heads unevenly, which overstates a layer's crowding. A real layer has disordered chains, domains and pinholes, and may rebuild the face, as thiolates do on Cu, Ag and Au by binding adatoms. The search started from the stated form of the head, with acidic protons free to move, so another form may be lower. No barrier to forming the layer, or to its falling apart, was calculated. The energies leave out the entropy that a gas loses on binding, and any solvent, so they don't by themselves say which density forms. ", "face": {"name": "bare Cu₂O(111)", "made": "The slab was cut from the bulk crystal, with 4 trilayers, of which the lowest 2 are held. Its back is bare and relaxed. It keeps the lattice constants of r²SCAN+rVV10, and was relaxed again in each layer's own cell.", "reference": "In some cells the clean face takes another form, which in rev-vdW-DF2 lowers its energy by 0.13 eV per nm², and changes its work function by -0.13 eV. The energies and changes of work function all count from that form, whose gain per area and vacuum level are from runs in one such cell.", "caveat": "This is the stoichiometric face, whose singly bonded Cu have sunk sideways, 1.6 Å from their sites, and move easily. A face without them may be more stable, and wasn't tried."}, "molecule": {"formula": "C₆H₆S", "smiles": "Sc1ccccc1", "R": "phenyl"}, "equation": "R–SH → RS* + H*", "notation": "* marks what is on the face, and a negative energy is downhill from the clean face and the gas. The H* is on one of the face's anions. A tilt is from the face's normal, and the thickness runs from the clean face's highest atom to each molecule's highest, both other than H, and is averaged over the cell's molecules. The change of work function is that of the vacuum level over the face, against that under the slab. It leaves out band bending.", "layers": [{"molecules_per_nm²": 4.84, "area_per_molecule_Å²": 20.7, "molecules_in_the_cell": 3, "k_points": "2×3", "energy_of_the_equation_per_molecule_eV": {"rev-vdW-DF2": -1.88, "r²SCAN+rVV10": -2.05, "optB88-vdW": -2.05, "BEEF-vdW": -1.48}, "energy_per_area_in_rev-vdW-DF2_eV_per_nm²": -9.1, "change_of_work_function_eV": {"rev-vdW-DF2": -1.34, "r²SCAN+rVV10": -1.37, "optB88-vdW": -1.33, "BEEF-vdW": -1.22}, "tilt_of_each_tail_degrees": [40, 37, 15], "thickness_Å": 5.5, "each_molecule's_bonds_to_the_face_Å": ["S–Cu 2.16, S–Cu 2.18", "S–Cu 2.15, S–Cu 2.17", "S–Cu 2.17, S–Cu 2.19"], "packings_relaxed_with_the_potential": 378, "DFT's_other_packings_above_it_eV_per_molecule": [0.03, 0.12], "doubts": ["Some of these results are doubtful; see the notes after them."], "notes_on_the_results": {"doubts": ["The molecules have pulled 2 Cu a cell out of the face, so they may go on to etch it."]}}, {"molecules_per_nm²": 3.23, "area_per_molecule_Å²": 31.0, "molecules_in_the_cell": 1, "k_points": "3×3", "energy_of_the_equation_per_molecule_eV": {"rev-vdW-DF2": -2.07, "r²SCAN+rVV10": -2.33, "optB88-vdW": -2.23, "BEEF-vdW": -1.72}, "energy_per_area_in_rev-vdW-DF2_eV_per_nm²": -6.7, "change_of_work_function_eV": {"rev-vdW-DF2": -1.12, "r²SCAN+rVV10": -1.1, "optB88-vdW": -1.13, "BEEF-vdW": -1.01}, "tilt_of_each_tail_degrees": [50], "thickness_Å": 4.1, "each_molecule's_bonds_to_the_face_Å": ["S–Cu 2.17, S–Cu 2.21"], "packings_relaxed_with_the_potential": 160, "DFT's_other_packings_above_it_eV_per_molecule": [0.1, 0.14], "notes_on_the_results": {"doubts": ["One of the face's Cu has moved by 1.6 Å under the layer, and the values include that change of the face."]}}], "between_the_densities": {"molecules_per_nm²_with_the_lowest_energy_per_molecule": {"rev-vdW-DF2": 3.23, "r²SCAN+rVV10": 3.23, "optB88-vdW": 3.23, "BEEF-vdW": 3.23}, "one_density_is_within_0.05_eV_of_the_lowest_in_every_method": true, "energy_of_each_added_molecule_eV": {"from 3.23 to 4.84 per nm²": {"rev-vdW-DF2": -1.5, "r²SCAN+rVV10": -1.5, "optB88-vdW": -1.7, "BEEF-vdW": -1.0}}, "note": "An added molecule's energy is a small difference between two layers, which magnifies their errors several times."}, "structure_of_one_layer": {"molecules_per_nm²": 4.84, "cell_Å": [[0.0, 10.362, 0.0], [-5.982, 0.0, 0.0], [0.0, 0.0, 36.0]], "atoms_Å": ["O -5.47 6.92 1.00 held", "Cu -2.01 4.68 2.22 held", "Cu -0.87 7.84 1.72 held", "Cu -4.03 7.78 1.63 held", "Cu -5.60 5.26 1.69 held", "O -2.49 8.65 2.11 held", "O -3.14 5.58 3.47 held", "Cu -2.94 8.86 3.91 held", "Cu -4.65 6.40 4.16 held", "Cu -1.66 6.41 4.21 held", "Cu -0.22 9.05 4.25 held", "O -0.15 7.29 4.84 held", "O -3.26 8.98 5.77", "Cu -0.24 7.20 6.68", "Cu -4.74 9.87 6.49", "Cu -1.76 9.89 6.44", "Cu -3.25 7.26 6.49", "O -3.20 5.58 7.29", "O -0.36 7.12 8.54", "Cu -3.28 5.36 9.17", "Cu 0.25 9.33 10.86", "Cu -4.68 7.97 8.91", "Cu 0.72 6.74 11.27", "O -2.97 8.73 9.16", "O -2.48 1.74 1.00 held", "Cu -5.00 9.86 2.22 held", "Cu -3.86 2.66 1.72 held", "Cu -1.04 2.60 1.63 held", "Cu -2.60 0.08 1.69 held", "O -5.48 3.47 2.11 held", "O -0.15 0.39 3.47 held", "Cu -5.93 3.68 3.91 held", "Cu -1.66 1.22 4.16 held", "Cu -4.65 1.23 4.21 held", "Cu -3.21 3.87 4.25 held", "O -3.14 2.11 4.84 held", "O -0.21 3.87 5.77", "Cu -3.20 2.08 6.69", "Cu -1.74 4.71 6.46", "Cu -4.66 4.69 6.49", "Cu -0.22 2.14 6.50", "O -0.27 0.38 7.18", "O -3.23 2.06 8.56", "Cu -0.11 11.13 9.01", "Cu -4.78 3.15 8.77", "Cu -1.71 3.14 8.75", "Cu -3.11 10.56 8.76", "O -0.28 4.22 9.25", "S 0.68 11.46 11.00", "C -0.56 11.62 12.30", "C -1.87 12.02 12.05", "C -2.73 12.26 13.13", "C -2.31 12.08 14.44", "C -1.00 11.64 14.68", "C -0.13 11.40 13.62", "H -2.22 12.18 11.03", "H -3.74 12.63 12.92", "H -2.98 12.29 15.27", "H -0.66 11.47 15.71", "H 0.88 11.05 13.81", "S 2.10 5.07 11.22", "C 3.26 5.11 12.58", "C 4.57 4.65 12.42", "C 5.38 4.47 13.54", "C 4.90 4.76 14.82", "C 3.60 5.23 14.98", "C 2.78 5.42 13.86", "H 4.95 4.40 11.42", "H 6.39 4.08 13.41", "H 5.54 4.61 15.69", "H 3.21 5.48 15.97", "H 1.76 5.78 13.98", "S -1.16 7.83 11.58", "C -1.41 8.21 13.30", "C -2.67 8.67 13.69", "C -2.95 8.88 15.04", "C -1.98 8.63 16.01", "C -0.71 8.19 15.62", "C -0.43 7.98 14.27", "H -3.44 8.87 12.93", "H -3.94 9.25 15.33", "H -2.21 8.79 17.07", "H 0.06 8.00 16.37", "H 0.56 7.63 13.96", "H -0.32 5.14 8.90", "H -2.67 8.61 10.09", "H -1.15 7.65 8.79"]}, "run_times": ["rev-vdW-DF2 relaxation of a molecule in VASP, with the learned potential PET-MAD-S choosing the steps (13 atoms): 258 s on 32 vCPUs (AMD EPYC).", "single points of a molecule in VASP, in rev-vdW-DF2, optB88-vdW, BEEF-vdW (13 atoms): 193 s on 32 vCPUs (AMD EPYC).", "single points of a molecule in VASP, in r²SCAN+rVV10 (13 atoms): 223 s on 32 vCPUs (AMD EPYC).", "search over packings with the learned potential PET-MAD-S and D3, 7 runs (75 to 87 atoms): 653 to 883 s each on 32 vCPUs (AMD EPYC, Intel Xeon).", "rev-vdW-DF2 relaxation in VASP, with the learned potential PET-MAD-S choosing the steps, 3 runs (87 atoms): 927 to 1,289 s each on 32 vCPUs (AMD EPYC).", "rev-vdW-DF2 relaxation in VASP, with the learned potential PET-MAD-S choosing the steps, 7 runs (24 to 48 atoms): 831 to 10,394 s each on 16 vCPUs (AMD EPYC).", "single points in VASP, in rev-vdW-DF2, optB88-vdW, BEEF-vdW (87 atoms): 2,913 s on 32 vCPUs (AMD EPYC).", "single points in VASP, in r²SCAN+rVV10, 4 runs (24 to 87 atoms): 270 to 1,108 s each on 32 vCPUs (AMD EPYC).", "single points in VASP, in rev-vdW-DF2, with spin (87 atoms): 1,220 s on 32 vCPUs (AMD EPYC).", "single points in VASP, in rev-vdW-DF2, optB88-vdW, BEEF-vdW, 3 runs (24 to 48 atoms): 670 to 975 s each on 16 vCPUs (AMD EPYC, Intel Xeon).", "search over packings with the learned potential PET-MAD-S and D3, 7 runs (33 to 37 atoms): 127 to 180 s each on 16 vCPUs (AMD EPYC, Intel Xeon).", "single points in VASP, in rev-vdW-DF2, with spin (37 atoms): 507 s on 16 vCPUs (AMD EPYC)."]}